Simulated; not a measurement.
{"property": "nucleation of a metal on a surface: a small cluster, flat against heaped", "metal": "Mn", "atoms": 6, "substrate": "monolayer WS₂", "series": ["Mn clusters on monolayer WS₂, by the number of atoms", "Clusters of 6 atoms on monolayer WS₂, by the metal", "Clusters of 6 Mn atoms, by the substrate"], "slab": "It's one free-standing layer. Its cell has 48 atoms.", "method": "Plane-wave PAW DFT, with a dipole correction, a 2×2 k-mesh and 0.03 eV of Gaussian smearing, from which the energies are extrapolated to none. r²SCAN+rVV10 (cutoff 510 eV) chose the structures. PBEsol (420 eV) and rev-vdW-DF2 (420 eV) relaxed those again wherever they give a value, with no wider search. Each of these has its own lattice constant. HSE06+D3(BJ) (420 eV) gives single points on r²SCAN+rVV10's structures. In the DFT code each final energy had a search for lower electronic states with collinear spins, which doesn't try every magnetic order. There is no spin–orbit, zero-point or thermal term, and no vibrations were calculated. The free atom is in each method's lowest state, which needn't be the real atom's.", "search": "The learned potentials PET-MAD-S v1.6.0 and PET-OMat-S v1.0.0 (with D3) and a third one relaxed 510 random, grown and altered starts, and any that split or came within 4.3 Å of its periodic image was dropped. r²SCAN+rVV10 at 450 eV on a 1×1 k-mesh shifted off Γ began to relax 20 of their low structures, and went on with 8, of which 3 had the full settings. A potential also chose some of the relaxations' steps, but every structure here ends on DFT's own forces (at most 0.06 eV/Å, or 0.08 in the other relaxed methods). In PBEsol and rev-vdW-DF2 the lone adatom is a lower one, at another site or spin than the one that is printed, from a separate search for its diffusion in the same cell. The clusters had no such search, so that is left out of the agreement on the binding's sign.", "definitions": "A cluster is heaped if an atom sits on top of others, or stands over 1.2 Å above one and clearly further from the slab, so an upright one counts. Any other is called flat, and can be tilted, puckered or even three-dimensional. Either may be a saddle. One under which a bond of the slab has parted counts apart, as reacted. Reactions, alloying and defects weren't searched for. But for their difference, the energies are of the lower of flat and heaped, and a positive binding is a gain.", "known_errors": "This method missed our own marks against measurements. In r²SCAN+rVV10, dimers' binding on metals had a median error of 47% (0.09 eV; always guessing the measured median gives 34%), too strong in 6 of 14, with the right sign in 10 of 11 changes over 0.1 eV. Lone atoms' binding, nearly all on metals, had a median error of 26% (0.53 eV; always guessing the measured median gives 15%), too strong in 21 of 26, with the right sign in 48 of 62 changes over 0.1 eV. Whether the flat cluster of six is the lower gave the observed wetting in 50 of 59 pairs, and wrongly said 'wets' in 9 and 'does not wet' in 0, while guessing that metals alone are wetted gets 50. No nitride, silica or passivated face was among these. A search of twice the effort from another seed, on 25 random pairs of this sort, ended over 0.1 eV lower for 8 of 129 structures and as much higher for 1 (by at most 1.2 eV, or 11% of that one's binding against free atoms). It found 6 forms that the first hadn't, and missed 3. With a denser mesh (and a metal one layer thicker) or a wider sheet, the binding per atom of 12 clusters of four against free atoms moved by at most 0.09 eV (2%). Heaped less flat moved by at most 0.11 eV (10% of its mean size), but for one case whose new search missed the lowest heap, by 2.0 eV.", "doubts": ["Some of these results are doubtful; see the notes after them."], "note": "Its flat form's atoms differ in height by 0.9 Å, so that form isn't a level layer.", "energies_eV": {"heaped less flat, for the whole cluster (positive if flat is lower)": {"r²SCAN+rVV10": -0.93, "PBEsol": -1.57, "rev-vdW-DF2": -1.73, "HSE06+D3(BJ)": 0.07}, "binding per atom, against lone adatoms": {"r²SCAN+rVV10": 1.12, "PBEsol": 1.22, "rev-vdW-DF2": 1.26, "HSE06+D3(BJ)": 0.9}, "binding of the last atom, against a lone adatom": {"r²SCAN+rVV10": 1.82, "PBEsol": 1.95, "rev-vdW-DF2": 2.04}, "binding per atom, against free atoms": {"r²SCAN+rVV10": 1.77, "PBEsol": 2.46, "rev-vdW-DF2": 1.99, "HSE06+D3(BJ)": 1.34}, "binding against two clusters, of 4 and 2 atoms": {"r²SCAN+rVV10": 2.23, "PBEsol": 2.75, "rev-vdW-DF2": 3.05, "HSE06+D3(BJ)": 1.6}, "binding against two clusters, of 3 and 3 atoms": {"r²SCAN+rVV10": 2.23, "PBEsol": 2.59, "rev-vdW-DF2": 2.53}}, "agreement_on_the_sign": {"heaped less flat, for the whole cluster (positive if flat is lower)": "the methods disagree", "binding per atom, against lone adatoms": "all 2 methods agree"}, "structures_in_r²SCAN+rVV10": {"surface_cell_ang": [[12.68, 0.0], [6.34, 10.98]], "flat": {"shape": "three-dimensional", "raised_atoms": 0, "distances_between_neighbours_ang": [2.67, 2.67, 2.67, 2.69, 2.7, 2.72, 2.77, 2.77, 2.83], "each_atom's_nearest_in_the_slab_ang": ["S 2.57", "S 2.53", "S 2.44, S 2.46, S 2.59", "S 2.60", "S 2.41, S 2.41, S 2.55", "S 2.43, S 2.52, S 2.64"], "heights_over_the_clean_slab's_highest_atom_but_H_ang": [2.4, 2.42, 1.67, 2.55, 1.61, 1.71], "largest_move_of_a_slab_atom_but_H_ang": 0.14, "bader_charge_e": 2.23, "atoms'_Hirshfeld_moments_muB": [4.6, 4.5, -4.2, -4.6, 4.2, -4.3], "moment_of_the_cell_muB": 0.0, "highest_filled_and_lowest_empty_level_on_the_mesh_from_the_vacuum_eV": [-3.8, -3.73], "binding_within_the_cluster_lifted_off_and_frozen_eV": 6.14, "binding_of_that_frozen_cluster_to_the_slab_eV": 3.55, "distance_to_its_periodic_image_ang": 8.0, "atoms_from_its_middle_ang": ["Mn -0.71 -1.42 0.34", "Mn -0.90 1.40 0.36", "Mn -2.96 -0.12 -0.39", "Mn 1.48 0.09 0.49", "Mn 1.47 2.59 -0.45", "Mn 1.63 -2.54 -0.35"], "nearest_slab_atoms_ang": ["S -0.02 3.64 -2.02", "S 1.60 0.76 -2.02", "S 3.22 -1.84 -2.06", "S -3.13 -1.89 -2.05", "S -1.47 0.91 -2.05", "S -0.03 -1.80 -2.10", "S 3.18 3.62 -2.04", "S -4.71 0.88 -2.03", "S 1.62 -4.58 -2.02", "W 1.58 2.64 -3.64", "W -3.12 -0.04 -3.63", "W 1.62 -2.76 -3.64"]}, "heaped": {"shape": "three-dimensional", "raised_atoms": 3, "distances_between_neighbours_ang": [2.59, 2.59, 2.6, 2.6, 2.62, 2.63, 2.72, 2.72, 2.76, 2.86, 2.91, 2.91], "each_atom's_nearest_in_the_slab_ang": ["S 2.32, S 2.52, S 2.54", "S 3.89", "S 3.90", "S 2.26, S 2.37, S 2.37", "S 2.32, S 2.52, S 2.54", "S 4.01"], "heights_over_the_clean_slab's_highest_atom_but_H_ang": [1.63, 3.51, 3.51, 1.44, 1.63, 3.76], "largest_move_of_a_slab_atom_but_H_ang": 0.07, "bader_charge_e": 1.69, "atoms'_Hirshfeld_moments_muB": [-3.8, 4.7, 4.7, -3.4, -3.8, 4.8], "moment_of_the_cell_muB": 4.0, "highest_filled_and_lowest_empty_level_on_the_mesh_from_the_vacuum_eV": [-3.45, -3.35], "binding_within_the_cluster_lifted_off_and_frozen_eV": 7.47, "binding_of_that_frozen_cluster_to_the_slab_eV": 3.16, "distance_to_its_periodic_image_ang": 9.8, "atoms_from_its_middle_ang": ["Mn 1.51 -0.77 -0.95", "Mn -0.06 -1.62 0.93", "Mn -1.43 0.76 0.93", "Mn -1.39 -0.80 -1.14", "Mn 0.09 1.70 -0.95", "Mn 1.28 0.74 1.18"], "nearest_slab_atoms_ang": ["S 0.11 0.07 -2.59", "S -1.47 -2.73 -2.53", "S -3.10 0.09 -2.53", "S 1.70 -2.70 -2.56", "S -1.49 2.82 -2.56", "S 3.29 0.06 -2.56", "S 1.70 2.82 -2.56", "W -1.52 -0.87 -4.17", "W 1.71 -0.87 -4.17", "W 0.10 1.92 -4.17"]}}, "states_in_HSE06+D3(BJ)": {"flat": {"moment_of_the_cell_muB": 0.0, "highest_filled_and_lowest_empty_level_on_the_mesh_from_the_vacuum_eV": [-3.57, -3.43]}, "heaped": {"moment_of_the_cell_muB": 4.0, "highest_filled_and_lowest_empty_level_on_the_mesh_from_the_vacuum_eV": [-3.31, -3.06]}, "clean slab": {"band_edges_from_the_vacuum_on_a_3x3_mesh_through_Gamma_eV": [-6.12, -3.79]}, "D3's_part_of_heaped_less_flat_which_can_jump_with_coordination_eV": 0.64}, "lone_adatom": {"binding_against_the_free_atom_eV": {"r²SCAN+rVV10": 0.65, "PBEsol": 1.24, "rev-vdW-DF2": 0.73, "HSE06+D3(BJ)": 0.44}, "in_r²SCAN+rVV10": {"each_atom's_nearest_in_the_slab_ang": ["S 2.48, S 2.50, S 2.57"], "heights_over_the_clean_slab's_highest_atom_but_H_ang": [1.73], "largest_move_of_a_slab_atom_but_H_ang": 0.06, "bader_charge_e": 0.66, "atoms'_Hirshfeld_moments_muB": [5.1], "moment_of_the_cell_muB": 5.0, "highest_filled_and_lowest_empty_level_on_the_mesh_from_the_vacuum_eV": [-3.86, -3.67]}}, "free_atom's_unpaired_electrons": {"r²SCAN+rVV10": 5.0, "PBEsol": 5.0, "rev-vdW-DF2": 5.0, "HSE06+D3(BJ)": 5.0}, "clean_slab_in_r²SCAN+rVV10": {"band_edges_from_the_vacuum_on_a_3x3_mesh_through_Gamma_eV": [-5.95, -3.98]}, "other_runs": "Those of the lone adatom, the clean slab and the other references are in this pair's record of two atoms, and each smaller cluster's in its own.", "notes_on_the_results": {"doubts": ["With 2 Mn a reacted structure lies lower in r²SCAN+rVV10, so the intact ones that the energies use are only metastable.", "The program questioned the state or energy of the flat cluster in rev-vdW-DF2 (unconfirmed_state) and the heaped cluster in HSE06+D3(BJ) (dispersion_reference_change)."]}, "run_times": ["relaxations with a learned potential, and not DFT, 5 runs (54 atoms): 1 to 10 s each on one shared H100.", "search for a cluster's structures on the learned potential PET-MAD-S v1.6.0 (54 atoms): 360 s on 8 vCPUs (Intel Xeon).", "search for a cluster's structures on the learned potential PET-OMat-S v1.0.0 (54 atoms): 423 s on 8 vCPUs (AMD EPYC).", "r²SCAN+rVV10 points of a first look at a cluster, in the DFT code, 8 runs (54 atoms): 147 to 458 s each on 8 vCPUs (AMD EPYC, AMD EPYC 9755, Intel Xeon).", "r²SCAN+rVV10 points of a first look at a cluster (first steps chosen on PET-MAD-S v1.6.0, corrected to them), in the DFT code, 7 runs (54 atoms): 121 to 710 s each on 8 vCPUs (AMD EPYC, AMD EPYC 9755, Intel Xeon).", "r²SCAN+rVV10 points of a first look at a cluster (first steps chosen on PET-OMat-S v1.0.0, corrected to them), in the DFT code, 5 runs (54 atoms): 133 to 450 s each on 8 vCPUs (AMD EPYC, AMD EPYC 9755, Intel Xeon).", "r²SCAN+rVV10 points that relax a cluster, in the DFT code, 5 runs (54 atoms): 174 to 546 s each on 8 vCPUs (AMD EPYC, AMD EPYC 9755, Intel Xeon).", "r²SCAN+rVV10 points that relax a cluster (first steps chosen on PET-OMat-S v1.0.0, corrected to them), in the DFT code, 3 runs (54 atoms): 154 to 211 s each on 8 vCPUs (AMD EPYC, AMD EPYC 9755).", "r²SCAN+rVV10 points that relax a cluster, with the search for lower states, in the DFT code, 3 runs (54 atoms): 800 to 4,184 s each on 16 vCPUs (Intel Xeon, Intel Xeon 6975P-C).", "r²SCAN+rVV10 points that relax a cluster, with the search for lower states (first steps chosen on PET-OMat-S v1.0.0, corrected to them), in the DFT code (54 atoms): 2,521 s on 16 vCPUs (Intel Xeon).", "PBEsol points that relax a cluster, with the search for lower states, in the DFT code, 3 runs (54 atoms): 288 to 1,449 s each on 16 vCPUs (AMD EPYC, AMD EPYC 9755, Intel Xeon).", "rev-vdW-DF2 points that relax a cluster, with the search for lower states, in the DFT code, 2 runs (54 atoms): 494 to 532 s each on 16 vCPUs (Intel Xeon, Intel Xeon 6975P-C).", "HSE06+D3(BJ) single point of a cluster on its slab, with the search for lower states, in the DFT code, 2 runs (54 atoms): 1,477 to 5,907 s each on 32 vCPUs (AMD EPYC, Intel Xeon).", "r²SCAN+rVV10 single points of a cluster lifted off its slab, with the search for lower states, in the DFT code, 2 runs (6 atoms): 709 to 1,120 s each on 8 vCPUs (AMD EPYC, AMD EPYC 9755)."]}